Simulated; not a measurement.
{"series": "N replaced by 3 Cl, on bare GaN(10-10)", "what_changes": "the coverage", "about": "These values are gathered from the members' own records, and the series may have further members that aren't given here. A pair of members is compared in the methods that have both. The methods disagree on it if two put it in opposite orders, each by more than any stated margin, and it's otherwise too close to tell if one is within that margin. Signs are counted likewise. A percentage is null where the mean size is within the margin. Agreement between methods doesn't show that they're right.", "quantities": [{"quantity": "the mean energy of N(surface) + 3 HCl(g) → 3 Cl(surface) + NH₃(g), in eV", "methods_and_checks": ["r²SCAN+rVV10, on the lowest structures that a search on learned potentials and DFT's relaxations found. A mean or a change counts from the starting surface. RPBE, rev-vdW-DF2 and HSE06 are single points on the r²SCAN+rVV10 structures and lattice, and of those only rev-vdW-DF2 has dispersion. The cell keeps the untreated lattice, so a modified layer can be strained. Energies have no zero-point, thermal or spin–orbit terms, and none is a barrier. These values haven't been checked against measurements."], "members": [{"member": "1.0 per nm², or 1/6 for each (1×1) cell of the unreconstructed face", "note": "Back bonds broken in the cell, besides those of the atoms that were exchanged: 0. Added atoms that lie beneath a neighbour: 0. Atoms other than H, N, O, S and halogens that lie over 1.2 Å from the starting places that they best match: 1 Ga (up to 1.3 Å). New bonds among the surface's own atoms: 1 Ga–N.", "r²SCAN+rVV10": -4.65, "RPBE": -3.48, "rev-vdW-DF2": -4.16, "HSE06": -4.21}, {"member": "2.0 per nm², or 1/3 for each (1×1) cell of the unreconstructed face", "note": "Back bonds broken in the cell, besides those of the atoms that were exchanged: 0. Added atoms that lie beneath a neighbour: 0. Atoms other than H, N, O, S and halogens that lie over 1.2 Å from the starting places that they best match: 2 Ga (up to 1.3 Å). New bonds among the surface's own atoms: 2 Ga–N.", "r²SCAN+rVV10": -4.38, "RPBE": -3.16, "rev-vdW-DF2": -3.91, "HSE06": -3.88}, {"member": "3.0 per nm², or 1/2 for each (1×1) cell of the unreconstructed face", "note": "Back bonds broken in the cell, besides those of the atoms that were exchanged: 2. Added atoms that lie beneath a neighbour: 0. Atoms other than H, N, O, S and halogens that lie over 1.2 Å from the starting places that they best match: 2 Ga (up to 4.3 Å; 2 lifted by over 1.5 Å, and at most 2.3). New bonds among the surface's own atoms: 2 Ga–N.", "r²SCAN+rVV10": -3.88, "RPBE": -2.74, "rev-vdW-DF2": -3.49, "HSE06": -3.38}, {"member": "4.1 per nm², or 2/3 for each (1×1) cell of the unreconstructed face", "note": "Back bonds broken in the cell, besides those of the atoms that were exchanged: 2. Added atoms that lie beneath a neighbour: 1. Atoms other than H, N, O, S and halogens that lie over 1.2 Å from the starting places that they best match: 2 Ga (up to 6.0 Å; 2 lifted by over 1.5 Å, and at most 2.7). New bonds among the surface's own atoms: 2 Ga–N.", "r²SCAN+rVV10": -3.72, "RPBE": -2.47, "rev-vdW-DF2": -3.35, "HSE06": -3.17}], "agreement": {"margin": 0.03, "all methods": {"on_each_member's_sign": {"agree": 4, "disagree": 0}, "on_each_pair's_order": {"agree": 6, "disagree": 0}}, "RPBE against r²SCAN+rVV10": {"on_each_member's_sign": {"agree": 4, "disagree": 0}, "on_each_pair's_order": {"agree": 6, "disagree": 0}, "mean_difference": 1.19, "mean_absolute_difference_as_percent_of_the_mean_size": 28.7, "mean_absolute_difference_in_changes_between_members_as_percent_of_their_mean_size": 11.6}, "rev-vdW-DF2 against r²SCAN+rVV10": {"on_each_member's_sign": {"agree": 4, "disagree": 0}, "on_each_pair's_order": {"agree": 6, "disagree": 0}, "mean_difference": 0.43, "mean_absolute_difference_as_percent_of_the_mean_size": 10.3, "mean_absolute_difference_in_changes_between_members_as_percent_of_their_mean_size": 13.4}, "HSE06 against r²SCAN+rVV10": {"on_each_member's_sign": {"agree": 4, "disagree": 0}, "on_each_pair's_order": {"agree": 6, "disagree": 0}, "mean_difference": 0.498, "mean_absolute_difference_as_percent_of_the_mean_size": 12.0, "mean_absolute_difference_in_changes_between_members_as_percent_of_their_mean_size": 10.0}}}, {"quantity": "the rise of the vacuum level over the slab's inside, in eV", "methods_and_checks": ["r²SCAN+rVV10, on the lowest structures that a search on learned potentials and DFT's relaxations found. A mean or a change counts from the starting surface. RPBE, rev-vdW-DF2 and HSE06 are single points on the r²SCAN+rVV10 structures and lattice, and of those only rev-vdW-DF2 has dispersion. The cell keeps the untreated lattice, so a modified layer can be strained. Energies have no zero-point, thermal or spin–orbit terms, and none is a barrier. These values haven't been checked against measurements. A rebuilt layer's shift of levels depends on the structure that its search ended in, which all the methods share. In 76 such layers a second search moved it by a mean 22% (0.24 eV) in r²SCAN+rVV10, and by up to 2 eV, with a change of sign. It moved 78 plain overlayers' shifts by a mean 4%, and seven of those by 0.05 to 0.5 eV."], "members": [{"member": "1.0 per nm², or 1/6 for each (1×1) cell of the unreconstructed face", "r²SCAN+rVV10": 1.19, "RPBE": 1.2, "rev-vdW-DF2": 1.12, "HSE06": 1.29}, {"member": "2.0 per nm², or 1/3 for each (1×1) cell of the unreconstructed face", "r²SCAN+rVV10": 1.96, "RPBE": 1.97, "rev-vdW-DF2": 1.81, "HSE06": 2.13}, {"member": "3.0 per nm², or 1/2 for each (1×1) cell of the unreconstructed face", "r²SCAN+rVV10": 1.01, "RPBE": 1.05, "rev-vdW-DF2": 0.91, "HSE06": 1.17}, {"member": "4.1 per nm², or 2/3 for each (1×1) cell of the unreconstructed face", "r²SCAN+rVV10": 1.57, "RPBE": 1.59, "rev-vdW-DF2": 1.41, "HSE06": 1.74}], "agreement": {"margin": 0.03, "all methods": {"on_each_member's_sign": {"agree": 4, "disagree": 0}, "on_each_pair's_order": {"agree": 6, "disagree": 0}}, "RPBE against r²SCAN+rVV10": {"on_each_member's_sign": {"agree": 4, "disagree": 0}, "on_each_pair's_order": {"agree": 6, "disagree": 0}, "mean_difference": 0.02, "mean_absolute_difference_as_percent_of_the_mean_size": 1.4, "mean_absolute_difference_in_changes_between_members_as_percent_of_their_mean_size": 3.1}, "rev-vdW-DF2 against r²SCAN+rVV10": {"on_each_member's_sign": {"agree": 4, "disagree": 0}, "on_each_pair's_order": {"agree": 6, "disagree": 0}, "mean_difference": -0.12, "mean_absolute_difference_as_percent_of_the_mean_size": 8.4, "mean_absolute_difference_in_changes_between_members_as_percent_of_their_mean_size": 9.9}, "HSE06 against r²SCAN+rVV10": {"on_each_member's_sign": {"agree": 4, "disagree": 0}, "on_each_pair's_order": {"agree": 6, "disagree": 0}, "mean_difference": 0.15, "mean_absolute_difference_as_percent_of_the_mean_size": 10.5, "mean_absolute_difference_in_changes_between_members_as_percent_of_their_mean_size": 6.8}}}, {"quantity": "the energy to take off GaCl₃(g), in eV", "methods_and_checks": ["r²SCAN+rVV10. Each value is one local removal from the lowest structure that a search found, with ligands from within 5 Å. What stays behind was only relaxed, so a value is an upper bound, and can jump by several eV between members with the atom that was within reach and how well its hole heals. All the methods share those structures, so their agreement doesn't make such a jump a trend in etching. None has been checked against a measurement. RPBE, rev-vdW-DF2 and HSE06 are single points on the r²SCAN+rVV10 structures and lattice, and of those only rev-vdW-DF2 has dispersion. The cell keeps the untreated lattice, so a modified layer can be strained. Energies have no zero-point, thermal or spin–orbit terms, and none is a barrier."], "members": [{"member": "1.0 per nm², or 1/6 for each (1×1) cell of the unreconstructed face", "note": "Bonds cut: 3 Ga–N and 3 Ga–Cl. It had 1 of its 3 ligands, and took 2 from other atoms.", "r²SCAN+rVV10": 5.79, "RPBE": 3.52, "rev-vdW-DF2": 5.05, "HSE06": 4.93}, {"member": "2.0 per nm², or 1/3 for each (1×1) cell of the unreconstructed face", "note": "Bonds cut: 3 Ga–N and 2 Ga–Cl. It had 1 of its 3 ligands, and took 2 from other atoms.", "r²SCAN+rVV10": 5.0, "RPBE": 3.08, "rev-vdW-DF2": 4.42, "HSE06": 4.21}, {"member": "3.0 per nm², or 1/2 for each (1×1) cell of the unreconstructed face", "note": "Bonds cut: 1 Ga–N and 2 Ga–Cl. It had 3 of its 3 ligands already.", "r²SCAN+rVV10": 3.17, "RPBE": 1.4, "rev-vdW-DF2": 2.75, "HSE06": 2.29}, {"member": "4.1 per nm², or 2/3 for each (1×1) cell of the unreconstructed face", "note": "Bonds cut: 1 Ga–N and 1 Ga–Cl. It had 3 of its 3 ligands already.", "r²SCAN+rVV10": 2.0, "RPBE": -0.07, "rev-vdW-DF2": 1.65, "HSE06": 1.01}], "agreement": {"margin": 0.03, "all methods": {"on_each_member's_sign": {"agree": 3, "disagree": 1}, "on_each_pair's_order": {"agree": 6, "disagree": 0}}, "RPBE against r²SCAN+rVV10": {"on_each_member's_sign": {"agree": 3, "disagree": 1}, "on_each_pair's_order": {"agree": 6, "disagree": 0}, "mean_difference": -2.01, "mean_absolute_difference_as_percent_of_the_mean_size": 50.3, "mean_absolute_difference_in_changes_between_members_as_percent_of_their_mean_size": 12.5}, "rev-vdW-DF2 against r²SCAN+rVV10": {"on_each_member's_sign": {"agree": 4, "disagree": 0}, "on_each_pair's_order": {"agree": 6, "disagree": 0}, "mean_difference": -0.523, "mean_absolute_difference_as_percent_of_the_mean_size": 13.1, "mean_absolute_difference_in_changes_between_members_as_percent_of_their_mean_size": 10.1}, "HSE06 against r²SCAN+rVV10": {"on_each_member's_sign": {"agree": 4, "disagree": 0}, "on_each_pair's_order": {"agree": 6, "disagree": 0}, "mean_difference": -0.88, "mean_absolute_difference_as_percent_of_the_mean_size": 22.1, "mean_absolute_difference_in_changes_between_members_as_percent_of_their_mean_size": 4.7}}}]}